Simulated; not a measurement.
{"title": "Ordered monolayers of R–SH (R = butyl) on bare GaN(10-10)", "method": "Plane-wave PAW DFT in VASP 6.6.1, at 0 K with no vibrations. rev-vdW-DF2 relaxed the structures, and r²SCAN+rVV10, optB88-vdW and BEEF-vdW are single points on those. The three vdW-DFs use VASP's recommended PAW datasets at 500 eV, and r²SCAN+rVV10 harder ones at 600 eV. The single points have real-space projectors, a dipole correction and on a metal a finer mesh of k-points than the relaxations. Smearing is Gaussian, of 0.15 eV on a metal and otherwise 0.03, and energies are extrapolated to none. At each density, rigid molecules with extended chains were packed from random starts, the learned potential PET-MAD-S with D3 relaxed and varied the best of those, and DFT relaxed the lowest few. The free molecule is the lowest of up to four conformers, with its chain extended. A second search on the potential began from the lowest arrangements of the heads and their protons that it had found with ethyl tails.", "known_errors": "This kind of calculation missed our marks against measured monolayers, each of which was compared at its measured density, or else at the one with the lowest energy per molecule. For 33 layers the change of work function was off by 0.5 to 0.6 eV (69 to 87%, by the functional), mostly too negative, which is about as poor as guessing one value. Only 8 of those were measured from a clean face, and there rev-vdW-DF2 was off by 0.4 eV (56%). The tilts of 22 were off by 23° (109%), mostly too large. The thicknesses of 13 were off by 18%, and the densities of 18 by 19%, both mostly too small. The energies are unchecked. A second, harder search of 55 random layers found a packing over 0.1 eV lower for 3 of them, by up to 0.3 eV (16%). It moved their changes of work function, which depend strongly on the packing, by about 0.14 eV (12%) on average, and by up to 1.6 eV. Finer k-points moved 16 layers' energies by at most 0.02 eV (0.3% on average). The layer is a perfect crystal with at most three molecules in its cell, on a flat face. So small a cell can space the heads unevenly, which overstates a layer's crowding. A real layer has disordered chains, domains and pinholes, and may rebuild the face, as thiolates do on Cu, Ag and Au by binding adatoms. The search started from the stated form of the head, with acidic protons free to move, so another form may be lower. No barrier to forming the layer, or to its falling apart, was calculated. The energies leave out the entropy that a gas loses on binding, and any solvent, so they don't by themselves say which density forms. ", "face": {"name": "bare GaN(10-10)", "made": "The slab was cut from the bulk crystal, with 4 bilayers and a bare, relaxed back. The lowest 2 are held. It keeps the lattice constants of r²SCAN+rVV10, and was relaxed again in each layer's own cell."}, "molecule": {"formula": "C₄H₁₀S", "smiles": "SCCCC", "R": "butyl"}, "equation": "R–SH → RS* + H*", "notation": "* marks what is on the face, and a negative energy is downhill from the clean face and the gas. The H* is on one of the face's anions. A tilt is from the face's normal, and the thickness runs from the clean face's highest atom to each molecule's highest, both other than H, and is averaged over the cell's molecules. The change of work function is that of the vacuum level over the face, against that under the slab. It leaves out band bending.", "layers": [{"molecules_per_nm²": 4.06, "area_per_molecule_Å²": 24.7, "molecules_in_the_cell": 2, "k_points": "2×3", "energy_of_the_equation_per_molecule_eV": {"rev-vdW-DF2": -2.96, "r²SCAN+rVV10": -3.16, "optB88-vdW": -3.15, "BEEF-vdW": -2.67}, "energy_per_area_in_rev-vdW-DF2_eV_per_nm²": -12.0, "change_of_work_function_eV": {"rev-vdW-DF2": -0.87, "r²SCAN+rVV10": -0.82, "optB88-vdW": -0.86, "BEEF-vdW": -0.75}, "tilt_of_each_tail_degrees": [52, 48], "thickness_Å": 5.6, "gauche_bonds_within_the_cell's_tails": 0, "each_molecule's_bonds_to_the_face_Å": ["S–Ga 2.39, S–Ga 2.62", "S–Ga 2.27"], "packings_relaxed_with_the_potential": 380, "DFT's_other_packings_above_it_eV_per_molecule": [0.01, 0.03]}, {"molecules_per_nm²": 3.04, "area_per_molecule_Å²": 32.9, "molecules_in_the_cell": 1, "k_points": "3×3", "energy_of_the_equation_per_molecule_eV": {"rev-vdW-DF2": -3.0, "r²SCAN+rVV10": -3.25, "optB88-vdW": -3.19, "BEEF-vdW": -2.65}, "energy_per_area_in_rev-vdW-DF2_eV_per_nm²": -9.1, "change_of_work_function_eV": {"rev-vdW-DF2": -0.29, "r²SCAN+rVV10": -0.21, "optB88-vdW": -0.27, "BEEF-vdW": -0.17}, "tilt_of_each_tail_degrees": [67], "thickness_Å": 4.1, "gauche_bonds_within_the_cell's_tails": 0, "each_molecule's_bonds_to_the_face_Å": ["S–Ga 2.24"], "packings_relaxed_with_the_potential": 184, "DFT's_other_packings_above_it_eV_per_molecule": [0.03, 0.04]}, {"molecules_per_nm²": 2.43, "area_per_molecule_Å²": 41.1, "molecules_in_the_cell": 2, "k_points": "2×2", "energy_of_the_equation_per_molecule_eV": {"rev-vdW-DF2": -3.0, "r²SCAN+rVV10": -3.23, "optB88-vdW": -3.19, "BEEF-vdW": -2.69}, "energy_per_area_in_rev-vdW-DF2_eV_per_nm²": -7.3, "change_of_work_function_eV": {"rev-vdW-DF2": -0.88, "r²SCAN+rVV10": -0.85, "optB88-vdW": -0.86, "BEEF-vdW": -0.77}, "tilt_of_each_tail_degrees": [93, 77], "thickness_Å": 3.7, "gauche_bonds_within_the_cell's_tails": 0, "each_molecule's_bonds_to_the_face_Å": ["S–Ga 2.27", "S–Ga 2.46, S–Ga 2.50"], "packings_relaxed_with_the_potential": 376, "DFT's_other_packings_above_it_eV_per_molecule": [0.02, 0.11, 0.11]}], "between_the_densities": {"molecules_per_nm²_with_the_lowest_energy_per_molecule": {"rev-vdW-DF2": 3.04, "r²SCAN+rVV10": 3.04, "optB88-vdW": 3.04, "BEEF-vdW": 2.43}, "one_density_is_within_0.05_eV_of_the_lowest_in_every_method": true, "energy_of_each_added_molecule_eV": {"from 2.43 to 3.04 per nm²": {"rev-vdW-DF2": -3.0, "r²SCAN+rVV10": -3.3, "optB88-vdW": -3.2, "BEEF-vdW": -2.5}, "from 3.04 to 4.06 per nm²": {"rev-vdW-DF2": -2.8, "r²SCAN+rVV10": -2.9, "optB88-vdW": -3.0, "BEEF-vdW": -2.7}}, "note": "An added molecule's energy is a small difference between two layers, which magnifies their errors several times."}, "structure_of_one_layer": {"molecules_per_nm²": 4.06, "cell_Å": [[8.376, 4.547, 0.0], [-2.469, 4.547, 0.0], [0.0, 0.0, 36.0]], "atoms_Å": ["Ga 4.11 2.42 1.25 held", "N 3.26 3.99 1.00 held", "Ga 4.36 5.29 1.80 held", "N 3.43 7.00 1.88 held", "Ga 5.57 3.05 3.78 held", "N 4.65 4.75 3.73 held", "Ga 5.75 6.06 4.62 held", "N 4.81 7.78 4.65 held", "Ga 4.52 8.34 6.51", "N 6.07 5.52 6.48", "Ga -1.24 2.28 7.47", "N -2.16 4.00 7.46", "Ga -2.53 4.51 9.35", "N -0.95 1.71 9.36", "Ga 0.17 3.02 10.29", "N -0.76 4.73 10.18", "Ga 6.90 3.93 1.25 held", "N 6.05 5.51 1.00 held", "Ga -1.23 2.26 1.80 held", "N -2.16 3.97 1.88 held", "Ga -0.01 0.02 3.78 held", "N -0.94 1.72 3.73 held", "Ga 0.16 3.03 4.62 held", "N -0.77 4.75 4.65 held", "Ga -1.08 5.31 6.52", "N 0.46 2.48 6.53", "Ga 1.56 3.79 7.45", "N 0.62 5.51 7.45", "Ga 0.31 6.07 9.28", "N 1.88 3.25 9.35", "Ga 3.03 4.59 10.20", "N 2.03 6.26 10.16", "Ga 1.32 0.90 1.25 held", "N 0.46 2.48 1.00 held", "Ga 1.56 3.78 1.80 held", "N 0.64 5.49 1.88 held", "Ga 2.78 1.54 3.78 held", "N 1.86 3.24 3.73 held", "Ga 2.95 4.55 4.62 held", "N 2.02 6.26 4.65 held", "Ga 1.71 6.83 6.50", "N 3.23 3.98 6.48", "Ga 4.35 5.31 7.35", "N 3.41 7.01 7.40", "Ga 3.18 7.61 9.27", "N 4.66 4.72 9.15", "Ga 5.62 6.09 10.15", "N 4.79 7.76 10.22", "S 4.47 4.79 12.10", "C 3.75 6.01 13.26", "C 2.40 5.59 13.84", "C 1.95 6.53 14.97", "C 0.59 6.12 15.53", "H 3.70 6.99 12.74", "H 4.49 6.11 14.07", "H 1.63 5.57 13.05", "H 2.46 4.55 14.22", "H 2.71 6.53 15.77", "H 1.90 7.56 14.58", "H -0.18 6.13 14.74", "H 0.25 6.81 16.32", "H 0.62 5.11 15.96", "S 0.71 2.49 12.43", "C -0.83 2.99 13.30", "C -0.92 2.38 14.70", "C -1.05 0.85 14.71", "C -1.29 0.31 16.12", "H -1.71 2.69 12.70", "H -0.84 4.09 13.37", "H -0.04 2.68 15.29", "H -1.80 2.82 15.20", "H -1.86 0.54 14.04", "H -0.13 0.41 14.29", "H -0.46 0.57 16.80", "H -1.39 -0.79 16.12", "H -2.22 0.72 16.55", "H -0.97 5.05 11.14", "H 1.90 6.59 11.13"]}, "run_times": ["rev-vdW-DF2 relaxation of a molecule in VASP, with the learned potential PET-MAD-S choosing the steps, 2 runs (15 atoms): 190 to 277 s each on 32 vCPUs (AMD EPYC).", "single points of a molecule in VASP, in rev-vdW-DF2, optB88-vdW, BEEF-vdW (15 atoms): 207 s on 32 vCPUs (Intel Xeon).", "single points of a molecule in VASP, in r²SCAN+rVV10 (15 atoms): 176 s on 32 vCPUs (Intel Xeon).", "search over packings with the learned potential PET-MAD-S and D3, 12 runs (66 to 110 atoms): 314 to 763 s each on 32 vCPUs (AMD EPYC, Intel Xeon).", "rev-vdW-DF2 relaxation in VASP, with the learned potential PET-MAD-S choosing the steps, 9 runs (78 to 110 atoms): 301 to 1,056 s each on 32 vCPUs (AMD EPYC, Intel Xeon).", "rev-vdW-DF2 relaxation in VASP, with the learned potential PET-MAD-S choosing the steps, 9 runs (32 to 48 atoms): 325 to 719 s each on 16 vCPUs (AMD EPYC, Intel Xeon).", "single points in VASP, in rev-vdW-DF2, optB88-vdW, BEEF-vdW, 3 runs (78 to 110 atoms): 640 to 1,965 s each on 32 vCPUs (AMD EPYC).", "single points in VASP, in r²SCAN+rVV10, 6 runs (32 to 110 atoms): 1,072 to 4,994 s each on 32 vCPUs (AMD EPYC, Intel Xeon).", "single points in VASP, in rev-vdW-DF2, with spin, 2 runs (78 to 110 atoms): 483 to 956 s each on 32 vCPUs (AMD EPYC).", "single points in VASP, in rev-vdW-DF2, optB88-vdW, BEEF-vdW, 3 runs (32 to 48 atoms): 716 to 1,100 s each on 16 vCPUs (AMD EPYC).", "search over packings with the learned potential PET-MAD-S and D3, 6 runs (41 to 47 atoms): 153 to 376 s each on 16 vCPUs (AMD EPYC, Intel Xeon).", "single points in VASP, in rev-vdW-DF2, with spin (47 atoms): 514 s on 16 vCPUs (AMD EPYC)."]}